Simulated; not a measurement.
{"material": "F-43m AlSb(110) on Pm-3m Sr₃BiN(110)", "family": "junctions of semiconductors and insulators", "design": {"substrate": "Sr3BiN", "film": "AlSb", "fit": 1}, "method": "One abrupt interface between two stoichiometric slabs in vacuum, at 0 K, with the film strained to the substrate. Indices are on the axes of each space group's standard setting. Each crystal was relaxed beforehand in r²SCAN+rVV10 in VASP. The learned potential PET-MAD ranked its faces and endings, and with D3 chose the arrangement, and but for magnetic metals and some other magnets set the film's thinning and inner displacements and each slab's far face, which DFT holds as they are. r²SCAN+rVV10 in our DFT code (PAW, 480 eV, dipole correction) relaxed up to 6 Å on each side of the interface, and the same atoms of each slab alone, for up to three pairs of endings. The values are those of the pair with the highest work of separation less the cost of its two cuts, which is the potential's less what the bare slabs gain in DFT. Band edges are those of the unstrained bulk crystals in HSE06, plus any spin–orbit shift, lined up by the atoms' potentials in each slab's middle, and followed to the interface along any field there. The spin–orbit shifts of Sr₃BiN are HSE06's own, on that build. They're how far the whole zone's edges move, against the mean potential, when the coupling is turned on. The spin–orbit shifts of AlSb are from r²SCAN in VASP.", "check_against_measurements": {"summary": "The valence offsets were compared with published measurements on 103 pairs, whatever face was measured, and the conduction offsets on 40, many of them derived from measured gaps. They were 0.91 and 0.93 eV off (root mean square). Half of the valence offsets were within 0.38 eV, but 19 missed by over 1 eV, and the worst by 3.9 eV. Sorted afterwards, those with a face that is said to be made neutral by a partly filled plane, or with a warning of a field, did no better than predicting no change, and those with a gap of over 6 eV were about 1.2 eV off. The work and the dipole are unchecked. About a fifth of the library was added after this comparison: most of its magnets, ordered alloys and semimetals, every crystal of over 24 atoms, and those with Pr, Nd or a noble gas.", "properties": {"valence offset": {"bar": "missed, with a mean error in a change of 0.92 eV, against a bar of 0.35 and 1.76 for predicting no change", "least_change_taken_as_resolved": "0.95 eV"}, "conduction offset": {"bar": "missed, with a mean error in a change of 0.70 eV, against a bar of 0.35 and 1.42 for predicting no change", "least_change_taken_as_resolved": "0.95 eV"}}}, "known_limit": "Our DFT code often warns that a k-mesh, which is shifted off Γ, lacks the crystal's symmetry. For 107 bulk crystals with that warning, the HSE06 gaps were within 0.1 eV of VASP's. Its effect on the slabs is untested.", "warnings": ["Nothing tests how far the two crystals would react in time, or whether this interface could be grown. Other faces, endings or oxygen contents can give very different values."], "caution": "Some of these results are doubtful; see the notes after them.", "substrate": {"formula": "Sr3BiN", "space_group": "Pm-3m", "lattice_lengths_A": [5.209, 5.209, 5.209], "face": "(110)", "cells_in_the_ending": 1, "outer_planes_before_relaxing": "Sr, SrBiN at 1.8 Å (the cut goes through a plane of Sr₂, and leaves it partly filled, with Sr)", "on_the_relaxed_bare_face": "each element's outermost atom lies at a depth of 0.0 Å for Sr, 1.4 Å for N and 1.5 Å for Bi", "hse06_gap_eV": 0.58, "r2scan_rvv10_gap_without_spin_orbit_coupling_eV": 0.55, "spin_orbit_coupling_included": true, "bare_ionisation_energy_eV": 1.77, "bare_electron_affinity_eV": 1.19}, "film": {"formula": "AlSb", "space_group": "F-43m", "lattice_lengths_A": [6.165, 6.165, 6.165], "face": "(110)", "cells_in_the_ending": 1, "outer_planes_before_relaxing": "AlSb, AlSb at 2.2 Å", "on_the_relaxed_bare_face": "each element's outermost atom lies at a depth of 0.0 Å for Sb and 0.8 Å for Al", "note": "The lattice lengths are the unstrained crystal's, and the bare levels the strained film's.", "hse06_gap_eV": 1.55, "r2scan_rvv10_gap_without_spin_orbit_coupling_eV": 1.45, "spin_orbit_coupling_included": true, "bare_ionisation_energy_eV": 4.94, "bare_electron_affinity_eV": 3.39}, "fit": "3 cells of AlSb(110) on 2 of Sr₃BiN(110), with [1-1-2] along [1-10], in 76.7 Å² and 126 atoms; the film is strained by −2.4% and −2.4% in the plane and +1.8% along its normal", "values": {"valence_offset_eV": -0.56, "conduction_offset_eV": 0.42, "work_of_separation_J_per_m2": 0.76, "shortest_distance_across_A": 2.08, "interface_dipole_eV": 2.62, "alignment": "straddling (type I), with the lower conduction edge in Sr₃BiN and the higher valence edge in Sr₃BiN"}, "standard_errors": {}, "definitions": {"valence_offset_eV": "The film's valence edge less the substrate's.", "conduction_offset_eV": "The film's conduction edge less the substrate's.", "work_of_separation_J_per_m2": "The energy to part the interface into two relaxed slabs, with the film still strained.", "shortest_distance_across_A": "The shortest distance between an atom of the substrate and one of the film.", "interface_dipole_eV": "How far joining raises the film's levels against the substrate's, from where a common vacuum level puts them."}, "search": ["the learned potential PET-MAD, with D3's dispersion, relaxed 32 placings, and has a work of separation of 0.83 J/m² for this one", "Sr₃BiN ends, before relaxing and in one cell of its face, in Sr, SrBiN at 1.8 Å (the cut goes through a plane of Sr₂, and leaves it partly filled, with Sr)", "AlSb ends, before relaxing and in one cell of its face, in AlSb, AlSb at 2.2 Å"], "other_endings": [], "bonding": "shortest distance across 2.08 Å (Sb–N, the film's atom first); contacts within 1.17 times their covalent radii and 0.7 Å of both atoms' shortest: Sb–N 1.3 per nm² at 2.08 Å, Sb–Sr 3.9 per nm² at 3.28–3.56 Å, Al–Sr 2.6 per nm² at 3.40–3.49 Å", "structure": {"cell_A": [[0.0, 7.367, 0.0], [-10.418, 0.0, 0.0], [0.0, 0.0, 60.48]], "symbols": "Sr Sr Bi N Sr Sr Sr Bi N Sr Sr Sr Bi N Sr Sr Sr Bi N Sr Sr Sr Bi N Sr Sr Sr Bi N Sr Sr Sr Bi N Sr Sr Sr Bi N Sr Sr Sr Bi N Sr Sr Sr Bi N Sr Sr Sr Bi N Sr Sr Sr Bi N Sr Al Sb Al Sb Al Sb Al Sb Al Sb Al Sb Al Sb Al Sb Al Sb Al Sb Al Sb Al Sb Al Sb Al Sb Al Sb Al Sb Al Sb Al Sb Al Sb Al Sb Al Sb Al Sb Al Sb Al Sb Al Sb Al Sb Al Sb Al Sb Al Sb Al Sb Al Sb Al Sb Al Sb", "substrate_atoms": 60, "positions_from_the_learned_potential_A": [[-2.6, 2.09, 7.31], [-5.21, 7.15, 8.63], [-5.21, 3.57, 8.84], [-2.61, 0.22, 8.7], [-2.6, 5.4, 10.37], [-2.6, 1.71, 10.72], [-5.21, 3.68, 12.39], [-5.21, 0.0, 12.39], [-2.6, 3.68, 12.39], [-2.6, 1.84, 14.24], [-2.6, 5.53, 14.24], [-5.21, 0.0, 16.08], [-5.21, 3.68, 16.08], [-2.6, 0.0, 16.08], [-2.6, 5.53, 17.92], [-2.6, 1.84, 17.92], [-5.21, 3.68, 19.76], [-5.21, 0.0, 19.76], [-2.6, 3.68, 19.76], [-2.6, 1.84, 21.6], [-2.6, 5.53, 21.6], [-5.22, 0.02, 23.41], [-5.25, 3.64, 23.38], [-2.62, 0.01, 23.34], [-2.66, 5.38, 25.07], [-2.64, 1.74, 25.4], [-4.99, 3.44, 27.64], [-5.21, 7.3, 26.89], [-2.61, 3.87, 27.01], [-2.54, 5.9, 28.42], [-7.81, 2.09, 7.31], [-10.42, 7.15, 8.63], [-10.42, 3.57, 8.84], [-7.82, 0.22, 8.7], [-7.81, 5.4, 10.37], [-7.81, 1.71, 10.72], [0.0, 3.68, 12.39], [0.0, 0.0, 12.39], [-7.81, 3.68, 12.39], [-7.81, 1.84, 14.24], [-7.81, 5.53, 14.24], [0.0, 0.0, 16.08], [0.0, 3.68, 16.08], [-7.81, 0.0, 16.08], [-7.81, 5.53, 17.92], [-7.81, 1.84, 17.92], [0.0, 3.68, 19.76], [0.0, 0.0, 19.76], [-7.81, 3.68, 19.76], [-7.81, 1.84, 21.6], [-7.81, 5.53, 21.6], [-10.41, 0.01, 23.42], [-10.39, 3.64, 23.4], [-7.8, 0.0, 23.43], [-7.78, 5.44, 25.32], [-7.78, 1.72, 25.42], [-0.16, 3.49, 27.29], [-10.37, 7.28, 26.79], [-7.9, 3.94, 27.41], [-7.83, 6.29, 28.92], [-3.51, 7.2, 52.33], [-4.52, 4.94, 53.17], [-3.81, 3.97, 50.79], [-1.17, 3.92, 50.62], [-3.78, 0.24, 48.43], [-4.62, 5.11, 48.49], [-3.8, 3.95, 46.24], [-1.17, 3.91, 46.24], [-3.8, 0.26, 44.03], [-4.64, 5.14, 44.03], [-3.8, 3.95, 41.81], [-1.17, 3.91, 41.81], [-3.8, 0.26, 39.59], [-4.64, 5.14, 39.59], [-3.8, 3.95, 37.37], [-1.17, 3.91, 37.37], [-3.83, 0.26, 35.17], [-4.59, 5.11, 35.11], [-3.68, 3.86, 32.91], [-1.03, 3.85, 32.86], [-3.47, 7.3, 31.5], [-4.67, 5.05, 30.73], [-6.98, 4.75, 52.33], [-7.99, 2.49, 53.17], [-7.29, 1.51, 50.79], [-4.65, 1.46, 50.62], [-7.26, 5.15, 48.43], [-8.1, 2.66, 48.49], [-7.27, 1.49, 46.24], [-4.64, 1.46, 46.24], [-7.27, 5.18, 44.03], [-8.11, 2.68, 44.03], [-7.27, 1.49, 41.81], [-4.64, 1.46, 41.81], [-7.27, 5.18, 39.59], [-8.11, 2.68, 39.59], [-7.27, 1.49, 37.37], [-4.64, 1.46, 37.37], [-7.24, 5.23, 35.1], [-8.13, 2.73, 35.22], [-7.6, 1.75, 32.81], [-4.85, 1.51, 33.02], [-7.12, 4.11, 31.52], [-7.96, 2.88, 29.23], [-0.04, 2.29, 52.33], [-1.04, 0.03, 53.17], [-0.34, 6.42, 50.79], [-8.12, 6.37, 50.62], [-0.31, 2.7, 48.43], [-1.15, 0.2, 48.49], [-0.33, 6.4, 46.24], [-8.11, 6.37, 46.24], [-0.33, 2.72, 44.03], [-1.17, 0.23, 44.03], [-0.33, 6.4, 41.81], [-8.11, 6.37, 41.81], [-0.33, 2.72, 39.59], [-1.17, 0.23, 39.59], [-0.33, 6.4, 37.37], [-8.11, 6.37, 37.37], [-0.33, 2.73, 35.16], [-1.19, 0.24, 35.17], [-0.28, 6.37, 33.0], [-8.07, 6.36, 32.8], [-9.83, 2.37, 31.24], [-0.95, 0.19, 30.71]], "relaxed_positions_A": [[-2.6, 2.09, 7.31], [-5.21, 7.15, 8.63], [-5.21, 3.57, 8.84], [-2.61, 0.22, 8.7], [-2.6, 5.4, 10.37], [-2.6, 1.71, 10.72], [-5.21, 3.68, 12.39], [-5.21, 0.0, 12.39], [-2.6, 3.68, 12.39], [-2.6, 1.84, 14.24], [-2.6, 5.53, 14.24], [-5.21, 0.0, 16.08], [-5.21, 3.68, 16.08], [-2.6, 0.0, 16.08], [-2.6, 5.53, 17.92], [-2.6, 1.84, 17.92], [-5.21, 3.68, 19.76], [-5.21, 0.0, 19.76], [-2.6, 3.68, 19.76], [-2.6, 1.84, 21.6], [-2.6, 5.53, 21.6], [-5.22, 0.01, 23.4], [-5.25, 3.64, 23.42], [-2.61, 0.01, 23.37], [-2.67, 5.4, 25.07], [-2.65, 1.74, 25.38], [-4.96, 3.46, 27.58], [-5.23, 7.31, 26.92], [-2.6, 3.89, 27.01], [-2.54, 5.91, 28.43], [-7.81, 2.09, 7.31], [-10.42, 7.15, 8.63], [-10.42, 3.57, 8.84], [-7.82, 0.22, 8.7], [-7.81, 5.4, 10.37], [-7.81, 1.71, 10.72], [0.0, 3.68, 12.39], [0.0, 0.0, 12.39], [-7.81, 3.68, 12.39], [-7.81, 1.84, 14.24], [-7.81, 5.53, 14.24], [0.0, 0.0, 16.08], [0.0, 3.68, 16.08], [-7.81, 0.0, 16.08], [-7.81, 5.53, 17.92], [-7.81, 1.84, 17.92], [0.0, 3.68, 19.76], [0.0, 0.0, 19.76], [-7.81, 3.68, 19.76], [-7.81, 1.84, 21.6], [-7.81, 5.53, 21.6], [-10.41, 0.0, 23.41], [-10.39, 3.65, 23.43], [-7.8, -0.01, 23.47], [-7.77, 5.45, 25.29], [-7.77, 1.71, 25.36], [-0.17, 3.49, 27.2], [-10.37, 7.31, 26.8], [-7.92, 3.99, 27.47], [-7.89, 6.27, 28.87], [-3.5, 7.2, 52.4], [-4.51, 4.94, 53.25], [-3.8, 3.97, 50.86], [-1.16, 3.92, 50.69], [-3.77, 0.24, 48.5], [-4.61, 5.11, 48.56], [-3.79, 3.95, 46.32], [-1.16, 3.91, 46.32], [-3.79, 0.26, 44.1], [-4.63, 5.14, 44.1], [-3.79, 3.95, 41.88], [-1.16, 3.91, 41.88], [-3.79, 0.26, 39.66], [-4.63, 5.14, 39.66], [-3.79, 3.95, 37.45], [-1.16, 3.91, 37.45], [-3.82, 0.25, 35.24], [-4.59, 5.1, 35.18], [-3.66, 3.89, 32.97], [-1.01, 3.84, 32.94], [-3.5, 7.31, 31.48], [-4.67, 5.01, 30.78], [-6.97, 4.75, 52.4], [-7.98, 2.49, 53.25], [-7.28, 1.51, 50.86], [-4.64, 1.46, 50.69], [-7.25, 5.15, 48.5], [-8.09, 2.66, 48.56], [-7.26, 1.49, 46.32], [-4.63, 1.46, 46.32], [-7.26, 5.18, 44.1], [-8.1, 2.68, 44.1], [-7.26, 1.49, 41.88], [-4.63, 1.46, 41.88], [-7.26, 5.18, 39.66], [-8.1, 2.68, 39.66], [-7.26, 1.49, 37.45], [-4.63, 1.46, 37.45], [-7.24, 5.2, 35.19], [-8.1, 2.68, 35.24], [-7.52, 1.71, 32.81], [-4.81, 1.52, 33.08], [-7.2, 4.18, 31.46], [-7.95, 2.85, 29.21], [-0.03, 2.29, 52.4], [-1.03, 0.03, 53.25], [-0.33, 6.42, 50.86], [-8.11, 6.37, 50.69], [-0.3, 2.7, 48.5], [-1.14, 0.2, 48.56], [-0.32, 6.4, 46.32], [-8.1, 6.37, 46.32], [-0.32, 2.72, 44.1], [-1.16, 0.23, 44.1], [-0.32, 6.4, 41.88], [-8.1, 6.37, 41.88], [-0.32, 2.72, 39.66], [-1.16, 0.23, 39.66], [-0.32, 6.4, 37.45], [-8.1, 6.37, 37.45], [-0.3, 2.73, 35.25], [-1.18, 0.24, 35.25], [-0.33, 6.38, 33.07], [-8.1, 6.36, 32.88], [-9.89, 2.45, 31.19], [-0.94, 0.19, 30.78]], "largest_force_eV_per_A": 0.047}, "notes_on_the_results": {"warnings": ["Sr₃BiN's bare levels, and so the dipole, are those of its partly filled plane, and may be far from a real surface's. So may the line-up, where the crystals hardly bond.", "The joined cell has next to no gap in r²SCAN, so the offsets depend on how the states there are filled.", "The joined cell has rearranged, moving an atom of Sb in AlSb by 1.6 Å, and another search could end elsewhere.", "The comparison with measurements had no search of the whole zone, and took every spin–orbit shift from r²SCAN, so it doesn't test how the edges of Sr₃BiN are found here."]}, "run_times": ["structure search with the learned potential PET-MAD and D3 (126 atoms): 251 s on 16 vCPUs (AMD EPYC).", "r²SCAN+rVV10 potentials and edges of a bulk crystal in our DFT code, 2 runs (2 to 5 atoms): 5 to 8 s each on 16 vCPUs (AMD EPYC).", "HSE06 band edges of a bulk crystal in our DFT code, 2 runs (2 to 5 atoms): 6 to 15 s each on 16 vCPUs (AMD EPYC).", "r²SCAN+rVV10 relaxation of a slab in our DFT code, 3 runs (60 to 126 atoms): 23 to 284 s each on 16 vCPUs (AMD EPYC).", "r²SCAN+rVV10 single point of a slab in our DFT code, 3 runs (60 to 126 atoms): 38 to 181 s each on 16 vCPUs (AMD EPYC).", "HSE06 band edges of Sr₃BiN, at listed points and over the zone, in our DFT code (5 atoms): 8 s on 16 vCPUs (AMD EPYC).", "HSE06 band edges of Sr₃BiN over the zone, without and with spin–orbit coupling, each started from r²SCAN, in our DFT code (5 atoms): 65 s on 16 vCPUs (Intel Xeon).", "HSE06 band edges of AlSb, at listed points and over the zone, in our DFT code (2 atoms): 10 s on 16 vCPUs (AMD EPYC)."]}